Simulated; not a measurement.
{"property": "how strain changes a point defect's energies", "host": "In0.5Ga0.5As ordered in (001) planes", "formula": "InGaAs2", "defect": "Mn on a site of Ga", "symbol": "Mn_Ga", "method": "Plane-wave PAW DFT, in a supercell of 256 sites with one k-point away from Γ, Gaussian smearing of 0.01 eV and no symmetry, at 0 K and without vibrations, dispersion or spin–orbit coupling. Each charge starts from its own lowest site, structure and spin, which a search of many sites, rebonded shapes and random moves had found in r²SCAN and HSE06, without strain. HSE06 relaxed the atoms to 0.005 eV/Å without strain, and to 0.01 at each strain of the series. DD-r²SCAN and r²SCAN each moved the atoms again, without strain. Each method has its own lattice and elastic constants, and its cutoff's middle is 390 eV in HSE06, 570 eV in DD-r²SCAN and 570 eV in r²SCAN. DD-r²SCAN is a dielectric-dependent global hybrid on r²SCAN, whose 8.0% of exact exchange is the inverse of r²SCAN's optical permittivity. Each relaxed cell was searched for lower electronic states, with an open shell's net spin held. A strained one starts from the unstrained structure and magnetic order, so another form may come lower under strain. Dipoles come from the stress less the perfect supercell's, averaged over the defect's own symmetry. Charged formation energies have Kumagai and Oba's correction, with r²SCAN's static permittivity and its slope in the strain. Their dipoles take the band edge's own slope, in place of the program's estimated offset.", "known_error": "Against measurements, and as a share of their mean size, HSE06 missed the volumes of 12 dopants in Si, Ge, GaAs and diamond by 20% on average, the pressure shifts of 16 levels in Si, Ge, GaAs and InP by 19%, and the traceless dipoles of 6 defects in Si and diamond by 26%, with every clear sign right. Most of those levels' shifts are largely the band's own. No other host was checked, and so no oxide or nitride.", "definitions": "Strain and stress are positive in tension. The conventional cell's a lies along x and its b in the plane of x and y, and tensors are listed as xx, yy, zz, yz, xz and xy. The elastic dipole is minus the formation energy's slope in the strain, with the atoms' chemical potentials fixed. The relaxation volume is that energy's slope in the pressure, where 1 Å³ is 6.24 meV/GPa. It's the crystal's change of volume at a fixed number of sites. An atom's listed neighbours are only its nearest, and may leave out bonds that are over about a tenth longer. This ordered cell's [1 0 0] is zinc blende's [1 1 0]. A charged defect's values depend on where its electrons go, and have the Fermi level tied to the valence band's top unless they name the conduction band. Where a strain splits either edge, dipoles and slopes take its mean, while the series takes the highest valence state and the lowest conduction one. Under biaxial strain the crystal is a film on the named plane with a free face, and under uniaxial stress a bar along the named direction with free sides, both by linear elasticity. The values hold only for the printed form and its copies under the host's symmetry. Any form on an unlike site or along an unlike bond wasn't strained, though it can lie close in energy and have slopes of the other sign.", "notes": [], "host_crystal": {"space_group": "P-4m2", "a_b_c_Å": {"HSE06": [4.16, 4.16, 5.926], "DD-r²SCAN": [4.145, 4.145, 5.91], "r²SCAN": [4.153, 4.153, 5.922]}, "volume_per_atom_Å3": {"HSE06": 25.64, "DD-r²SCAN": 25.38, "r²SCAN": 25.54}, "bulk_modulus_GPa": {"HSE06": 64, "DD-r²SCAN": 66, "r²SCAN": 64}, "elastic_constants_in_HSE06_GPa": {"C11": 119, "C12": 24, "C13": 47, "C33": 100, "C44": 47, "C66": 25}, "band_gap_eV": {"HSE06": 0.61, "DD-r²SCAN": 0.67, "r²SCAN": 0.3}, "gap_under_pressure_meV_per_GPa": {"HSE06": 103.9, "DD-r²SCAN": 99.6, "r²SCAN": 96.0}, "dipole_to_add_per_unit_charge_for_the_conduction_band_in_HSE06_eV": [5.9, 5.9, 8.3, 0.0, 0.0, 0.0]}, "states": [{"charge": -1, "net_spin_μB": 5, "structure_in_HSE06": {"point_group_within_0.04_Å": "-42m", "in_words": "One Mn has 4 As at 2.55 Å, and lies on a site of Ga, which in the perfect crystal has 4 neighbours at a mean 2.49 Å. The largest moments, in μB, are 4.55 on Mn.", "nearest_atoms_Å": ["Mn 0.00 0.00 0.00", "As 2.15 0.00 -1.38", "As 0.00 -2.15 1.38", "As -2.15 0.00 -1.38", "As 0.00 2.15 1.38"]}, "Bader_charges_and_volumes_in_HSE06": "Mn +0.99 e and 16.4 Å³; the perfect host's As -0.83 e and 31.3 Å³; the perfect host's Ga +0.83 e and 17.1 Å³; the perfect host's In +0.84 e and 22.9 Å³", "elastic_dipole_eV": {"HSE06": [1.5, 1.5, 2.9, 0.0, 0.0, 0.0], "DD-r²SCAN": [1.3, 1.3, 2.7, 0.0, 0.0, 0.0], "r²SCAN": [0.8, 0.8, 2.1, 0.0, 0.0, 0.0]}, "relaxation_volume_Å3": {"HSE06": 4.8, "DD-r²SCAN": 4.3, "r²SCAN": 3.1}, "relaxation_volume_with_the_Fermi_level_at_the_conduction_band_Å3": {"HSE06": -11.8, "DD-r²SCAN": -11.7, "r²SCAN": -12.3}, "slopes_of_the_formation_energy": {"meV_per_%_of_biaxial_strain": {"(0 0 1)": {"HSE06": -3, "DD-r²SCAN": -1, "r²SCAN": 4}}, "meV_per_%_of_strain_under_uniaxial_stress": {"[1 0 0]": {"HSE06": -1, "DD-r²SCAN": 0, "r²SCAN": 2}}}}], "agreement_of_the_methods": "Each of the defect's volumes and slopes has 3 methods. Of the 2 that aren't close to zero, they agree on every sign, and their range is a median 21% of the largest size.", "series_in_HSE06": {"hydrostatic_pressure": {"volume_change_%": [-1.5, 0.0, 1.5], "pressure_GPa": [1.0, 0.0, -0.92], "band_gap_eV": [0.708, 0.608, 0.509], "charge_-1": {"change_in_formation_energy_meV": [29, 0, -29], "mean_distance_from_Mn_to_its_4_nearest_As_Å": [2.539, 2.554, 2.569]}}, "biaxial_strain_on_(0 0 1)": {"strain_%": [-2.0, -1.0, 0.0, 1.0, 2.0], "stress_GPa": [-2.12, -1.02, 0.0, 0.96, 1.85], "volume_change_per_unit_strain": 1.05, "band_gap_eV": [0.675, 0.645, 0.608, 0.566, 0.484], "rise_of_the_valence_top_beyond_its_mean_slope_meV": [7, 2, 0, 1, 41], "what_spin–orbit_coupling_would_add_to_that_rise_meV": [1, 0, 0, 0, -10], "charge_-1": {"change_in_formation_energy_meV": [-6, 0, 0, -6, -52], "mean_distance_from_Mn_to_its_4_nearest_As_Å": [2.531, 2.542, 2.554, 2.566, 2.579]}}, "uniaxial_stress_along_[1 0 0]": {"strain_%": [-1.0, 0.0, 1.0], "stress_GPa": [-0.99, 0.0, 0.95], "volume_change_per_unit_strain": 0.52, "band_gap_eV": [0.587, 0.608, 0.552], "rise_of_the_valence_top_beyond_its_mean_slope_meV": [39, 0, 36], "what_spin–orbit_coupling_would_add_to_that_rise_meV": [-29, 0, -25], "charge_-1": {"change_in_formation_energy_meV": [-38, 0, -38], "mean_distance_from_Mn_to_its_4_nearest_As_Å": [2.548, 2.554, 2.56]}}}, "run_times": ["HSE06 relaxation and search for lower states of the perfect supercell, in the DFT code (256 atoms): 104 s on one H200.", "HSE06 relaxation and search for lower states, in the DFT code (256 atoms): 105 s on one H200.", "HSE06 relaxations and searches for lower states under strain of the perfect supercell, in the DFT code, 3 runs (256 atoms): 194 to 353 s each on one H200.", "HSE06 relaxations and searches for lower states under strain, in the DFT code (256 atoms): 749 s on one H200.", "DD-r²SCAN relaxation and search for lower states of the perfect supercell, in the DFT code (256 atoms): 181 s on one H200.", "DD-r²SCAN relaxation and search for lower states, in the DFT code (256 atoms): 183 s on one H200.", "r²SCAN relaxation and search for lower states of the perfect supercell, in the DFT code (256 atoms): 407 s on 32 vCPUs (AMD EPYC).", "r²SCAN relaxation and search for lower states, in the DFT code (256 atoms): 807 s on 32 vCPUs (AMD EPYC)."]}